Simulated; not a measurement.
{"series": "Wet etching by H₃O⁺ (hydrolysis), with 3 further water molecules: Hf(OH)₃ bound to a metal through O", "what_changes": "the group that leaves", "about": "These values are gathered from the members' own records, and the series may have further members that aren't given here. A pair of members is compared in the methods that have both. The methods disagree on it if two put it in opposite orders, each by more than any stated margin, and it's otherwise too close to tell if one is within that margin. Signs are counted likewise. A percentage is null where the mean size is within the margin. Agreement between methods doesn't show that they're right.", "quantities": [{"quantity": "the free-energy barrier at 25 °C, in kJ/mol, as the largest rise from the separate reactants, their complex or an intermediate", "methods_and_checks": ["Each cluster is a free molecule, whose name gives the bond that breaks after a dash, or as atoms 1 and 2 of its SMILES, and one step's rate isn't a film's etch rate. The functionals' values are def2-TZVPD single points by PySCF 2.15.1, in SMD water unless another continuum is named, on B3LYP-D4's structures, which a learned potential proposed, and with B3LYP-D4's vibrations. Any CCSD(T) is Psi4 1.11's DLPNO, with MP2's correction to the basis limit and ωB97M-V's solvation. The separate reactants are the cluster alone, and the etchant with its waters, each at 1 mol/L but for water, which is pure. Every method's barrier is along the path whose top is the lowest found by ωB97M-V, though it may start from a minimum beside that path, and every method's highest free energy is on that same path, which needn't be the lowest by the other methods. These calculations missed their check against measurements. ωB97M-V's barriers are 13 kJ/mol (17%) off on average for molecules in water, and order 49 of 53 clearly different pairs rightly, but its differences are about as far off as the measured ones are large. Against films' etch rates it's 27 kJ/mol (30%) off for Si, Ge and their compounds, and 44 (54%) too low for metals' oxides. It orders only 24 of 35 clear pairs of films rightly, and wrongly makes nitride faster than silica in dilute HF, and Ge slower than Si in H₂O₂.", "A metal starts with at most four neighbours here, fewer than it has in many solids, and so may react far more easily than its film. Its levels include its uptake of water, which is taken to be fast, so they aren't like for like with a nonmetal's. It can take up only the case's own few waters, which it shares with any second metal, so it may still have too few.", "Water's own path also runs in such a bath, so a barrier above water's doesn't mean that this etchant slows the step."], "members": [{"member": "Hf(OH)₃–OHf(OH)₃", "note": "Hydrolysis.", "ωB97M-V": 69.6, "PBE0-D3(BJ)": 60.2, "r²SCAN-D4": 61.1, "LC-ωPBE-D3(BJ)": 67.6, "ωB97M-V in C-PCM": 81.9}, {"member": "Hf(OH)₃–OZr(OH)₃", "note": "Hydrolysis. Its record lists a doubt.", "ωB97M-V": 67.8, "PBE0-D3(BJ)": 57.5, "r²SCAN-D4": 58.2, "LC-ωPBE-D3(BJ)": 65.5, "ωB97M-V in C-PCM": 76.2}, {"member": "Hf(OH)₃–OTi(OH)₃", "note": "Hydrolysis.", "ωB97M-V": 61.4, "PBE0-D3(BJ)": 72.7, "r²SCAN-D4": 61.3, "LC-ωPBE-D3(BJ)": 68.8, "ωB97M-V in C-PCM": 68.2}, {"member": "Hf(OH)₃–OAl(OH)₂(H₂O)", "note": "Hydrolysis.", "ωB97M-V": 44.1, "PBE0-D3(BJ)": 48.9, "r²SCAN-D4": 42.7, "LC-ωPBE-D3(BJ)": 48.3, "ωB97M-V in C-PCM": 53.2}, {"member": "Hf(OH)₃–OY(OH)₂(H₂O)", "note": "Hydrolysis. Its record lists a doubt.", "ωB97M-V": 53.1, "PBE0-D3(BJ)": 40.5, "r²SCAN-D4": 43.3, "LC-ωPBE-D3(BJ)": 48.5, "ωB97M-V in C-PCM": 48.1}], "agreement": {"margin": 4.0, "all methods": {"on_each_member's_sign": {"agree": 5, "disagree": 0}, "on_each_pair's_order": {"agree": 6, "disagree": 3, "too_close_to_tell": 1}}, "PBE0-D3(BJ) against ωB97M-V": {"on_each_member's_sign": {"agree": 5, "disagree": 0}, "on_each_pair's_order": {"agree": 6, "disagree": 3, "too_close_to_tell": 1}, "mean_difference": -3.24, "mean_absolute_difference_as_percent_of_the_mean_size": 16.4, "mean_absolute_difference_in_changes_between_members_as_percent_of_their_mean_size": 95.7}, "r²SCAN-D4 against ωB97M-V": {"on_each_member's_sign": {"agree": 5, "disagree": 0}, "on_each_pair's_order": {"agree": 6, "disagree": 0, "too_close_to_tell": 4}, "mean_difference": -5.88, "mean_absolute_difference_as_percent_of_the_mean_size": 9.9, "mean_absolute_difference_in_changes_between_members_as_percent_of_their_mean_size": 42.0}, "LC-ωPBE-D3(BJ) against ωB97M-V": {"on_each_member's_sign": {"agree": 5, "disagree": 0}, "on_each_pair's_order": {"agree": 6, "disagree": 0, "too_close_to_tell": 4}, "mean_difference": 0.54, "mean_absolute_difference_as_percent_of_the_mean_size": 6.9, "mean_absolute_difference_in_changes_between_members_as_percent_of_their_mean_size": 46.4}, "ωB97M-V in C-PCM against ωB97M-V": {"on_each_member's_sign": {"agree": 5, "disagree": 0}, "on_each_pair's_order": {"agree": 8, "disagree": 1, "too_close_to_tell": 1}, "mean_difference": 6.32, "mean_absolute_difference_as_percent_of_the_mean_size": 14.1, "mean_absolute_difference_in_changes_between_members_as_percent_of_their_mean_size": 56.2}}}, {"quantity": "the path's highest free energy above the separate reactants at 25 °C, in kJ/mol", "methods_and_checks": ["Each cluster is a free molecule, whose name gives the bond that breaks after a dash, or as atoms 1 and 2 of its SMILES, and one step's rate isn't a film's etch rate. The functionals' values are def2-TZVPD single points by PySCF 2.15.1, in SMD water unless another continuum is named, on B3LYP-D4's structures, which a learned potential proposed, and with B3LYP-D4's vibrations. Any CCSD(T) is Psi4 1.11's DLPNO, with MP2's correction to the basis limit and ωB97M-V's solvation. The separate reactants are the cluster alone, and the etchant with its waters, each at 1 mol/L but for water, which is pure. Every method's barrier is along the path whose top is the lowest found by ωB97M-V, though it may start from a minimum beside that path, and every method's highest free energy is on that same path, which needn't be the lowest by the other methods. These calculations missed their check against measurements. ωB97M-V's barriers are 13 kJ/mol (17%) off on average for molecules in water, and order 49 of 53 clearly different pairs rightly, but its differences are about as far off as the measured ones are large. Against films' etch rates it's 27 kJ/mol (30%) off for Si, Ge and their compounds, and 44 (54%) too low for metals' oxides. It orders only 24 of 35 clear pairs of films rightly, and wrongly makes nitride faster than silica in dilute HF, and Ge slower than Si in H₂O₂.", "A metal starts with at most four neighbours here, fewer than it has in many solids, and so may react far more easily than its film. Its levels include its uptake of water, which is taken to be fast, so they aren't like for like with a nonmetal's. It can take up only the case's own few waters, which it shares with any second metal, so it may still have too few.", "Water's own path also runs in such a bath, so a barrier above water's doesn't mean that this etchant slows the step."], "members": [{"member": "Hf(OH)₃–OHf(OH)₃", "ωB97M-V": -69.9, "PBE0-D3(BJ)": -45.6, "r²SCAN-D4": -62.9, "LC-ωPBE-D3(BJ)": -65.8, "ωB97M-V in C-PCM": -104.2}, {"member": "Hf(OH)₃–OZr(OH)₃", "PBE0-D3(BJ)": -39.7, "r²SCAN-D4": -57.1, "LC-ωPBE-D3(BJ)": -58.4, "ωB97M-V in C-PCM": -95.4}, {"member": "Hf(OH)₃–OTi(OH)₃", "ωB97M-V": -12.1, "PBE0-D3(BJ)": 12.1, "r²SCAN-D4": -7.7, "LC-ωPBE-D3(BJ)": -2.2, "ωB97M-V in C-PCM": -30.7}, {"member": "Hf(OH)₃–OAl(OH)₂(H₂O)", "ωB97M-V": -48.7, "PBE0-D3(BJ)": -32.4, "r²SCAN-D4": -46.9, "LC-ωPBE-D3(BJ)": -42.7, "ωB97M-V in C-PCM": -68.7}, {"member": "Hf(OH)₃–OY(OH)₂(H₂O)", "ωB97M-V": -105.6, "PBE0-D3(BJ)": -83.6, "r²SCAN-D4": -99.3, "LC-ωPBE-D3(BJ)": -101.0, "ωB97M-V in C-PCM": -151.5}]}]}